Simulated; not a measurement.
{"formula": "K2TiH2F8", "space_group": "P2_1/c", "property": "Bader charges", "method": {"name": "r²SCAN, with Bader's analysis of the density", "program": "our DFT code", "known_error": "In our tests on over 100 crystals, our DFT code's and VASP's mean charges of an element differed by 0.01 e in the median, and by about 0.3 e at most, in perchlorates, where our DFT code's match a calculation with all the electrons."}, "notes": ["Sites are numbered by element in the order of the structure's list, and are given only where an element's atoms differ by 0.05 e or more.", "A Bader charge is not an oxidation state: in a salt it's usually smaller, and in an alloy it also counts how the atoms share the space.", "Our own script averages the atoms' charges, and gives any maximum of the density on a bond between two like atoms of a non-metal or metalloid to those atoms.", "The remaining notes are on the crystal's structure and ground state.", "The gap of a halide in r²SCAN is typically 25 to 35% too narrow, by our tests."], "structure": {"cell": {"a": 5.313, "b": 7.976, "c": 8.53, "beta": 92.21}, "sites": [["K", "4e", 0.4299, 0.188, 0.7121], ["Ti", "2a", 0, 0, 0], ["H", "4e", 0.1357, 0.6597, 0.0522], ["F", "4e", 0.0914, 0.2292, 0.9646], ["F", "4e", 0.1776, 0.0036, 0.1918], ["F", "4e", 0.2864, 0.5695, 0.4021], ["F", "4e", 0.2964, 0.6035, 0.0592]], "relaxed_in": "r²SCAN", "starting_structure": "a guess, made by putting other elements into another crystal's structure, and relaxing or resizing it with learned potentials"}, "values": {"mean_charges_e": {"K": 0.92, "Ti": 2.54, "H": 0.75, "F": -0.73}, "charges_of_unlike_sites_e": {"F1": -0.74, "F2": -0.71, "F3": -0.71, "F4": -0.78}, "mean_basin_volumes_Å3": {"K": 19.3, "Ti": 6.5, "H": 1.0, "F": 16.5}}, "ground_state": {"method": "r²SCAN", "program": "our DFT code", "energy_above_hull_meV_per_atom": 1, "magnetic_order": "none"}, "run_times": {"this_property": ["Our DFT code, r²SCAN single point with Bader charges (26 atoms, 112 k-points): 23 s on 16 vCPUs (Intel Xeon)."]}}